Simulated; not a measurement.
{"material": "Fd-3m LaNi₂(111) on P6₃/mmc MoTe₂(0001)", "family": "metals on semiconductors and insulators", "design": {"substrate": "MoTe2", "film": "LaNi2", "fit": 1}, "method": "One abrupt interface between two stoichiometric slabs in vacuum, at 0 K, with the film strained to the substrate. Indices are on the axes of each space group's standard setting. Each crystal was relaxed beforehand in r²SCAN+rVV10 in VASP. The learned potential PET-MAD ranked its faces and endings, and with D3 chose the arrangement, and but for magnetic metals and some other magnets set the film's thinning and inner displacements and each slab's far face, which DFT holds as they are. r²SCAN+rVV10 in our DFT code (PAW, 480 eV, dipole correction) relaxed up to 6 Å on each side of the interface, and the same atoms of each slab alone, for up to three pairs of endings. The values are those of the pair with the highest work of separation less the cost of its two cuts, which is the potential's less what the bare slabs gain in DFT. Band edges are those of the unstrained bulk crystals in HSE06, plus any spin–orbit shift from r²SCAN in VASP, lined up by the atoms' potentials in each slab's middle, and followed to the interface along any field there.", "check_against_measurements": {"summary": "The barriers were compared with published measurements on 249 pairs, whatever face was measured and with a pair's two barriers related by its measured gap, and were 0.45 eV off for electrons and 0.53 for holes (root mean square), with the largest misses on wide gaps. Their differences between two substrates under one metal beat predicting none, though for electrons only narrowly without the gaps of over 5 eV, but those between two metals on one substrate didn't: they were 0.44 eV off against 0.38, though 70% of those measured at 0.2 eV or more had the right sign. The works were compared with those of 62 pairs, mostly from liquid drops on ceramics or glass and then raised by 28% (the median by which the solid metals' calculated surface energies exceed their liquids' measured surface tensions), and were 0.76 J/m² too high on average, most of all on nitrides, SiC and diamond, and their differences were worse than predicting none (1.04 against 0.54 J/m²). The dipole is unchecked. Where two metals' barriers were calculated to differ by 0.65 eV or more, the measured difference was typically a third of that, so a ranking of metals is the calculation's, and may not hold in real contacts. The 25 electron barriers that were calculated at 0.6 eV or less, with 1.5 eV or more for holes, were 0.5 eV too low on average. About a fifth of the library was added after this comparison: most of its magnets, ordered alloys and semimetals, every crystal of over 24 atoms, and those with Pr, Nd or a noble gas. Eleven electron barriers with those metals, seven of them Cr's, were then 0.77 eV off, or 0.43 without Cr on BN, which was 2.2 eV too low. Three more were stopped unfinished.", "properties": {"electron barrier": {"bar": "missed, with an error in a change of substrate of 0.63 eV, against a bar of 0.40 and 1.31 for predicting no change", "least_change_taken_as_resolved": "0.65 eV"}, "hole barrier": {"bar": "missed, with an error in a change of substrate of 0.80 eV, against a bar of 0.40 and 1.71 for predicting no change", "least_change_taken_as_resolved": "0.8 eV"}}, "failed": {"a barrier's change between two metals on one substrate": "an error of 0.44 eV, against a bar of 0.40 and 0.38 for predicting no change", "work of separation": "an error in a change of 1.04 J/m², against a bar of 0.45 and 0.54 for predicting no change"}}, "known_limit": "Against measurements of liquid metals on crystals with a gap, this method's works of separation did worse than predicting no change. They are those of ideal, clean faces, and can be many times the measured ones, above all on diamond, SiC and nitrides.", "warnings": ["Nothing tests how far the two crystals would react in time, or whether this interface could be grown. Other faces, endings or oxygen contents can give very different values."], "caution": "Some of these results are doubtful; see the notes after them.", "substrate": {"formula": "MoTe2", "space_group": "P6_3/mmc", "lattice_lengths_A": [3.546, 3.546, 14.239], "face": "(0001)", "cells_in_the_ending": 1, "outer_planes_before_relaxing": "Te, Mo at 1.8 Å", "on_the_relaxed_bare_face": "each element's outermost atom lies at a depth of 0.0 Å for Te and 1.8 Å for Mo", "hse06_gap_eV": 1.21, "r2scan_rvv10_gap_without_spin_orbit_coupling_eV": 0.9, "spin_orbit_coupling_included": true, "bare_ionisation_energy_eV": 5.14, "bare_electron_affinity_eV": 3.93}, "film": {"formula": "LaNi2", "space_group": "Fd-3m", "lattice_lengths_A": [7.277, 7.277, 7.277], "face": "(111)", "cells_in_the_ending": 1, "outer_planes_before_relaxing": "La, Ni₃ at 1.6 Å", "on_the_relaxed_bare_face": "each element's outermost atom lies at a depth of 0.0 Å for La and 1.8 Å for Ni", "note": "The lattice lengths are the unstrained crystal's, and the bare levels the strained film's.", "bare_work_function_eV": 2.5}, "fit": "4 cells of LaNi₂(111) on 9 of MoTe₂(0001), with [01-1] along [11-20], in 98.0 Å² and 180 atoms; the film is strained by +3.4% and +3.4% in the plane and −3.6% along its normal", "values": {"electron_barrier_eV": 0.32, "hole_barrier_eV": 0.89, "work_of_separation_J_per_m2": 0.92, "shortest_distance_across_A": 3.24, "interface_dipole_eV": -1.75}, "standard_errors": {"work_of_separation_J_per_m2": 0.05, "electron_barrier_eV": 0.02, "hole_barrier_eV": 0.02, "interface_dipole_eV": 0.21, "shortest_distance_across_A": 0.37}, "definitions": {"electron_barrier_eV": "The substrate's conduction edge less the Fermi level.", "hole_barrier_eV": "The Fermi level less the substrate's valence edge.", "work_of_separation_J_per_m2": "The energy to part the interface into two relaxed slabs, with the film still strained.", "shortest_distance_across_A": "The shortest distance between an atom of the substrate and one of the film.", "interface_dipole_eV": "How far joining raises the film's levels against the substrate's, from where a common vacuum level puts them.", "standard_errors": "Rough allowances for tied endings, a field in a slab, charge in r²SCAN's bands or a semimetal's gap on the k-mesh. They aren't statistical, and leave out the method's own error."}, "search": ["the learned potential PET-MAD, with D3's dispersion, relaxed 32 placings of 2 pairs of endings, and has a work of separation of 1.03 J/m² for this one", "MoTe₂ ends, before relaxing and in one cell of its face, in Te, Mo at 1.8 Å", "LaNi₂ ends, before relaxing and in one cell of its face, in La, Ni₃ at 1.6 Å"], "other_endings": ["in the same DFT with LaNi₂ ending in Ni, La at 0.5 Å, Ni₃ at 2.1 Å, which ranks 0.11 J/m² behind: electron barrier 0.35 eV, hole barrier 0.85 eV, dipole −1.33 eV and work of separation 0.83 J/m², with a bare work function of 2.96 eV for LaNi₂ and Ni–Te nearest across (its joined cell's furthest atom, of La, moved 0.45 Å; less sure, for a rearranged bare slab)", "another pair of endings ties with the first, in this ranking or in the potential's alone, so its values could have come first"], "bonding": "shortest distance across 3.24 Å (La–Te, the film's atom first); contacts within 1.17 times their covalent radii and 0.7 Å of both atoms' shortest: La–Te 12.2 per nm² at 3.24–3.54 Å", "structure": {"cell_A": [[10.637, 0.0, 0.0], [-5.319, 9.212, 0.0], [0.0, 0.0, 53.76]], "symbols": "Te Mo Te Te Mo Te Te Mo Te Te Mo Te Te Mo Te Te Mo Te Te Mo Te Te Mo Te Te Mo Te Te Mo Te Te Mo Te Te Mo Te Te Mo Te Te Mo Te Te Mo Te Te Mo Te Te Mo Te Te Mo Te Te Mo Te Te Mo Te Te Mo Te Te Mo Te Te Mo Te Te Mo Te Te Mo Te Te Mo Te Te Mo Te Te Mo Te Te Mo Te Te Mo Te Te Mo Te Te Mo Te Te Mo Te Te Mo Te Te Mo Te Te Mo Te Ni La Ni Ni Ni La Ni La Ni Ni Ni La Ni La Ni Ni Ni La Ni La Ni Ni Ni La Ni La Ni Ni Ni La Ni La Ni Ni Ni La Ni La Ni Ni Ni La Ni La Ni Ni Ni La Ni La Ni Ni Ni La Ni La Ni Ni Ni La Ni La Ni Ni Ni La Ni La Ni Ni Ni La", "substrate_atoms": 108, "positions_from_the_learned_potential_A": [[1.77, 1.02, 7.38], [-0.01, 2.05, 9.17], [1.77, 1.02, 10.96], [0.0, 2.05, 14.44], [1.77, 1.02, 16.24], [0.0, 2.05, 18.03], [1.77, 1.02, 21.56], [0.0, 2.05, 23.36], [1.77, 1.02, 25.15], [0.04, 2.06, 28.63], [1.78, 1.04, 30.45], [0.01, 2.05, 32.26], [-0.0, 4.09, 7.38], [-1.78, 5.12, 9.17], [-0.01, 4.09, 10.96], [-1.77, 5.12, 14.44], [0.0, 4.09, 16.24], [-1.77, 5.12, 18.03], [0.0, 4.09, 21.56], [-1.77, 5.12, 23.36], [0.0, 4.09, 25.15], [-1.75, 5.13, 28.67], [0.04, 4.09, 30.45], [-1.72, 5.09, 32.26], [-1.78, 7.17, 7.38], [-3.55, 8.19, 9.17], [-1.78, 7.16, 10.96], [-3.55, 8.19, 14.44], [-1.77, 7.17, 16.24], [-3.55, 8.19, 18.03], [-1.77, 7.17, 21.56], [-3.55, 8.19, 23.36], [-1.77, 7.17, 25.15], [-3.53, 8.18, 28.68], [-1.78, 7.16, 30.48], [-3.54, 8.23, 32.28], [5.31, 1.02, 7.38], [3.54, 2.05, 9.17], [5.31, 1.02, 10.96], [3.55, 2.05, 14.44], [5.32, 1.02, 16.24], [3.55, 2.05, 18.03], [5.32, 1.02, 21.56], [3.55, 2.05, 23.36], [5.32, 1.02, 25.15], [3.54, 2.07, 28.63], [5.31, 1.06, 30.41], [3.57, 2.04, 32.24], [3.54, 4.09, 7.38], [1.77, 5.12, 9.17], [3.54, 4.09, 10.96], [1.77, 5.12, 14.44], [3.55, 4.09, 16.24], [1.77, 5.12, 18.03], [3.55, 4.09, 21.56], [1.77, 5.12, 23.36], [3.55, 4.09, 25.15], [1.81, 5.1, 28.63], [3.57, 4.1, 30.46], [1.8, 5.14, 32.24], [1.77, 7.17, 7.38], [-0.01, 8.19, 9.17], [1.77, 7.16, 10.96], [0.0, 8.19, 14.44], [1.77, 7.17, 16.24], [0.0, 8.19, 18.03], [1.77, 7.17, 21.56], [0.0, 8.19, 23.36], [1.77, 7.17, 25.15], [-0.0, 8.18, 28.65], [1.81, 7.13, 30.41], [0.08, 8.23, 32.14], [8.86, 1.02, 7.38], [7.08, 2.05, 9.17], [8.86, 1.02, 10.96], [7.09, 2.05, 14.44], [8.86, 1.02, 16.24], [7.09, 2.05, 18.03], [8.86, 1.02, 21.56], [7.09, 2.05, 23.36], [8.86, 1.02, 25.15], [7.12, 2.08, 28.64], [8.92, 1.05, 30.42], [7.11, 2.01, 32.16], [7.09, 4.09, 7.38], [5.31, 5.12, 9.17], [7.09, 4.09, 10.96], [5.32, 5.12, 14.44], [7.09, 4.09, 16.24], [5.32, 5.12, 18.03], [7.09, 4.09, 21.56], [5.32, 5.12, 23.36], [7.09, 4.09, 25.15], [5.35, 5.13, 28.67], [7.11, 4.12, 30.46], [5.34, 5.08, 32.32], [5.31, 7.17, 7.38], [3.54, 8.19, 9.17], [5.31, 7.16, 10.96], [3.55, 8.19, 14.44], [5.32, 7.17, 16.24], [3.55, 8.19, 18.03], [5.32, 7.17, 21.56], [3.55, 8.19, 23.36], [5.32, 7.17, 25.15], [3.6, 8.18, 28.65], [5.36, 7.13, 30.49], [3.53, 8.21, 32.18], [3.06, 0.75, 46.29], [-2.24, 6.88, 46.38], [3.08, 2.39, 44.66], [-0.81, 9.12, 44.67], [-3.68, 9.11, 44.67], [-2.24, 6.87, 43.17], [5.74, 8.41, 42.62], [3.08, 0.73, 42.26], [-2.24, 5.34, 40.68], [-3.58, 7.65, 40.67], [-0.92, 7.64, 40.67], [3.19, 0.68, 39.17], [-2.24, 6.88, 38.66], [5.7, 8.45, 38.08], [-2.46, 8.44, 36.7], [1.63, 1.43, 36.71], [4.3, 1.52, 36.73], [1.79, 3.1, 34.88], [5.72, 5.35, 46.29], [5.74, 2.27, 46.38], [5.74, 7.0, 44.66], [7.17, 4.51, 44.67], [4.3, 4.51, 44.67], [5.74, 2.27, 43.17], [3.08, 3.8, 42.62], [5.74, 5.34, 42.26], [5.74, 0.74, 40.68], [4.4, 3.04, 40.67], [7.05, 3.03, 40.67], [5.74, 5.36, 39.16], [5.71, 2.25, 38.68], [3.04, 3.76, 38.06], [5.64, 3.77, 36.72], [4.28, 5.99, 36.73], [7.04, 6.05, 36.66], [5.08, 7.29, 34.84], [8.38, 0.75, 46.29], [3.08, 6.88, 46.38], [8.4, 2.39, 44.66], [4.51, 9.12, 44.67], [1.64, 9.11, 44.67], [3.08, 6.87, 43.17], [0.42, 8.41, 42.62], [8.4, 0.73, 42.26], [3.08, 5.34, 40.68], [1.74, 7.65, 40.67], [4.39, 7.64, 40.67], [8.33, 0.68, 39.17], [3.05, 6.87, 38.68], [0.48, 8.43, 37.59], [3.14, 8.39, 36.72], [7.05, 1.59, 36.73], [9.62, 1.47, 36.72], [7.55, 3.56, 34.97], [0.41, 5.35, 46.29], [0.42, 2.27, 46.38], [0.42, 7.0, 44.66], [1.85, 4.51, 44.67], [-1.02, 4.51, 44.67], [0.42, 2.27, 43.17], [8.39, 3.8, 42.62], [0.42, 5.34, 42.26], [0.42, 0.74, 40.68], [-0.92, 3.04, 40.67], [1.74, 3.03, 40.67], [0.45, 5.45, 39.17], [0.4, 2.26, 38.71], [8.4, 3.76, 38.21], [0.22, 3.72, 36.69], [-1.03, 5.89, 36.69], [1.69, 5.98, 36.72], [-1.55, 7.29, 34.71]], "relaxed_positions_A": [[1.77, 1.02, 7.38], [-0.01, 2.05, 9.17], [1.77, 1.02, 10.96], [0.0, 2.05, 14.44], [1.77, 1.02, 16.24], [0.0, 2.05, 18.03], [1.77, 1.02, 21.56], [0.0, 2.05, 23.36], [1.77, 1.02, 25.15], [0.1, 2.09, 28.5], [1.76, 1.17, 30.45], [0.09, 2.09, 32.42], [-0.0, 4.09, 7.38], [-1.78, 5.12, 9.17], [-0.01, 4.09, 10.96], [-1.77, 5.12, 14.44], [0.0, 4.09, 16.24], [-1.77, 5.12, 18.03], [0.0, 4.09, 21.56], [-1.77, 5.12, 23.36], [0.0, 4.09, 25.15], [-1.74, 5.1, 28.68], [0.06, 3.98, 30.44], [-1.73, 5.07, 32.24], [-1.78, 7.17, 7.38], [-3.55, 8.19, 9.17], [-1.78, 7.16, 10.96], [-3.55, 8.19, 14.44], [-1.77, 7.17, 16.24], [-3.55, 8.19, 18.03], [-1.77, 7.17, 21.56], [-3.55, 8.19, 23.36], [-1.77, 7.17, 25.15], [-3.54, 8.23, 28.71], [-1.74, 7.16, 30.46], [-3.55, 8.24, 32.21], [5.31, 1.02, 7.38], [3.54, 2.05, 9.17], [5.31, 1.02, 10.96], [3.55, 2.05, 14.44], [5.32, 1.02, 16.24], [3.55, 2.05, 18.03], [5.32, 1.02, 21.56], [3.55, 2.05, 23.36], [5.32, 1.02, 25.15], [3.54, 2.08, 28.59], [5.18, 1.0, 30.41], [3.58, 2.06, 32.26], [3.54, 4.09, 7.38], [1.77, 5.12, 9.17], [3.54, 4.09, 10.96], [1.77, 5.12, 14.44], [3.55, 4.09, 16.24], [1.77, 5.12, 18.03], [3.55, 4.09, 21.56], [1.77, 5.12, 23.36], [3.55, 4.09, 25.15], [1.8, 5.06, 28.63], [3.6, 4.08, 30.44], [1.8, 5.1, 32.22], [1.77, 7.17, 7.38], [-0.01, 8.19, 9.17], [1.77, 7.16, 10.96], [0.0, 8.19, 14.44], [1.77, 7.17, 16.24], [0.0, 8.19, 18.03], [1.77, 7.17, 21.56], [0.0, 8.19, 23.36], [1.77, 7.17, 25.15], [-0.01, 8.17, 28.61], [1.71, 7.07, 30.41], [0.06, 8.21, 32.19], [8.86, 1.02, 7.38], [7.08, 2.05, 9.17], [8.86, 1.02, 10.96], [7.09, 2.05, 14.44], [8.86, 1.02, 16.24], [7.09, 2.05, 18.03], [8.86, 1.02, 21.56], [7.09, 2.05, 23.36], [8.86, 1.02, 25.15], [7.15, 1.99, 28.72], [9.19, 1.17, 30.43], [7.13, 1.95, 32.07], [7.09, 4.09, 7.38], [5.31, 5.12, 9.17], [7.09, 4.09, 10.96], [5.32, 5.12, 14.44], [7.09, 4.09, 16.24], [5.32, 5.12, 18.03], [7.09, 4.09, 21.56], [5.32, 5.12, 23.36], [7.09, 4.09, 25.15], [5.35, 5.13, 28.63], [7.09, 4.14, 30.45], [5.34, 5.12, 32.32], [5.31, 7.17, 7.38], [3.54, 8.19, 9.17], [5.31, 7.16, 10.96], [3.55, 8.19, 14.44], [5.32, 7.17, 16.24], [3.55, 8.19, 18.03], [5.32, 7.17, 21.56], [3.55, 8.19, 23.36], [5.32, 7.17, 25.15], [3.54, 8.24, 28.7], [5.33, 7.12, 30.45], [3.49, 8.25, 32.1], [3.07, 0.73, 46.34], [-2.23, 6.86, 46.44], [3.09, 2.37, 44.72], [-0.8, 9.1, 44.73], [-3.67, 9.09, 44.72], [-2.23, 6.85, 43.22], [5.75, 8.39, 42.68], [3.09, 0.71, 42.31], [-2.23, 5.32, 40.73], [-3.57, 7.63, 40.73], [-0.91, 7.62, 40.73], [3.2, 0.61, 39.21], [-2.26, 6.85, 38.69], [5.67, 8.45, 38.17], [-2.5, 8.45, 36.75], [1.59, 1.4, 36.75], [4.27, 1.5, 36.77], [2.09, 3.26, 35.05], [5.73, 5.33, 46.34], [5.75, 2.25, 46.44], [5.75, 6.98, 44.72], [7.18, 4.49, 44.73], [4.31, 4.49, 44.72], [5.75, 2.25, 43.22], [3.09, 3.78, 42.68], [5.75, 5.32, 42.31], [5.75, 0.72, 40.73], [4.41, 3.02, 40.73], [7.06, 3.01, 40.73], [5.75, 5.33, 39.19], [5.71, 2.26, 38.72], [2.99, 3.74, 38.26], [5.47, 3.73, 36.73], [4.21, 5.9, 36.74], [7.0, 6.06, 36.7], [4.96, 7.4, 34.91], [8.39, 0.73, 46.34], [3.09, 6.86, 46.44], [8.41, 2.37, 44.72], [4.52, 9.1, 44.73], [1.65, 9.09, 44.72], [3.09, 6.85, 43.22], [0.43, 8.39, 42.68], [8.41, 0.71, 42.31], [3.09, 5.32, 40.73], [1.75, 7.63, 40.73], [4.4, 7.62, 40.73], [8.27, 0.66, 39.22], [3.06, 6.84, 38.72], [0.46, 8.42, 37.51], [3.11, 8.32, 36.75], [7.02, 1.56, 36.76], [9.63, 1.44, 36.8], [7.13, 3.63, 34.9], [0.42, 5.33, 46.34], [0.43, 2.25, 46.44], [0.43, 6.98, 44.72], [1.86, 4.49, 44.73], [-1.01, 4.49, 44.72], [0.43, 2.25, 43.22], [8.4, 3.78, 42.68], [0.43, 5.32, 42.31], [0.43, 0.72, 40.73], [-0.91, 3.02, 40.73], [1.75, 3.01, 40.73], [0.39, 5.49, 39.21], [0.4, 2.25, 38.75], [8.41, 3.71, 38.16], [0.26, 3.7, 36.75], [-1.0, 5.86, 36.75], [1.69, 5.97, 36.77], [-1.66, 7.23, 34.76]], "largest_force_eV_per_A": 0.04}, "notes_on_the_results": {"warnings": ["The joined cell has rearranged, moving an atom of La in LaNi₂ by 2.4 Å, and another search could end elsewhere.", "Alone, the slab of LaNi₂ has rearranged, moving an atom of La by 2.1 Å. Its bare levels are that slab's, and the work is measured against it."]}, "run_times": ["structure search with the learned potential PET-MAD and D3 (180 atoms): 427 s on 16 vCPUs (AMD EPYC).", "r²SCAN+rVV10 potentials and edges of a bulk crystal in our DFT code (6 atoms): 4 s on 16 vCPUs (AMD EPYC).", "HSE06 band edges of a bulk crystal in our DFT code (6 atoms): 31 s on 16 vCPUs (Intel Xeon).", "r²SCAN+rVV10 relaxation of a slab in our DFT code, 3 runs (72 to 180 atoms): 719 to 8,494 s each on 16 vCPUs (Intel Xeon).", "r²SCAN+rVV10 single point of a slab in our DFT code (180 atoms): 4,107 s on 60 vCPUs (Intel Xeon).", "r²SCAN+rVV10 relaxation of a slab in our DFT code, 3 runs (72 to 180 atoms): 108 to 2,177 s each on 16 vCPUs (AMD EPYC, Intel Xeon).", "r²SCAN+rVV10 single point of a slab in our DFT code, 2 runs (72 to 108 atoms): 233 to 434 s each on 16 vCPUs (Intel Xeon).", "r²SCAN+rVV10 single point of a slab in our DFT code (72 atoms): 835 s on 16 vCPUs (AMD EPYC).", "r²SCAN+rVV10 single point of a slab in our DFT code (180 atoms): 1,001 s on 60 vCPUs (Intel Xeon)."]}